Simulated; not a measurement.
{"property": "nucleation of a metal on a surface: a small cluster, flat against heaped", "metal": "Ir", "atoms": 5, "substrate": "hydroxylated α-Al₂O₃(0001), with 15.3 bridging OH per nm²", "series": ["Ir clusters on hydroxylated α-Al₂O₃(0001), with 15.3 bridging OH per nm², by the number of atoms", "Clusters of 5 atoms on hydroxylated α-Al₂O₃(0001), with 15.3 bridging OH per nm², by the metal", "Clusters of 5 Ir atoms, by the substrate"], "slab": "The slab was cut from the bulk crystal, with 4 Al–O₃–Al layers, of which the lowest is held. Each outer Al was replaced by three H. Its back is bare and relaxed. Its cell has 154 atoms.", "method": "Plane-wave PAW DFT, with a dipole correction, a 2×2 k-mesh and 0.03 eV of Gaussian smearing, from which the energies are extrapolated to none. r²SCAN+rVV10 (cutoff 570 eV) chose the structures. PBEsol (510 eV) and rev-vdW-DF2 (510 eV) relaxed those again wherever they give a value, with no wider search. All are on r²SCAN+rVV10's lattice. In the DFT code each final energy had a search for lower electronic states with collinear spins, which doesn't try every magnetic order. There is no spin–orbit, zero-point or thermal term, and no vibrations were calculated. The free atom is in each method's lowest state, which needn't be the real atom's.", "search": "The learned potentials PET-MAD-S v1.6.0 and PET-OMat-S v1.0.0 (with D3) and a third one relaxed 550 random, grown and altered starts, and any that split or came within 4.3 Å of its periodic image was dropped. r²SCAN+rVV10 at 450 eV on a 1×1 k-mesh shifted off Γ began to relax 21 of their low structures, and went on with 6, of which 3 had the full settings. A potential also chose some of the relaxations' steps, but every structure here ends on DFT's own forces (at most 0.06 eV/Å, or 0.08 in the other relaxed methods).", "definitions": "A cluster is heaped if an atom sits on top of others, or stands over 1.2 Å above one and clearly further from the slab, so an upright one counts. Any other is called flat, and can be tilted, puckered or even three-dimensional. Either may be a saddle. One under which a bond of the slab has parted counts apart, as reacted. Reactions, alloying and defects weren't searched for. But for their difference, the energies are of the lower of flat and heaped, and a positive binding is a gain.", "known_errors": "This method missed our own marks against measurements. In r²SCAN+rVV10, dimers' binding on metals had a median error of 47% (0.09 eV; always guessing the measured median gives 34%), too strong in 6 of 14, with the right sign in 10 of 11 changes over 0.1 eV. Lone atoms' binding, nearly all on metals, had a median error of 26% (0.53 eV; always guessing the measured median gives 15%), too strong in 21 of 26, with the right sign in 48 of 62 changes over 0.1 eV. Whether the flat cluster of six is the lower gave the observed wetting in 50 of 59 pairs, and wrongly said 'wets' in 9 and 'does not wet' in 0, while guessing that metals alone are wetted gets 50. No nitride, silica or passivated face was among these. A search of twice the effort from another seed, on 25 random pairs of this sort, ended over 0.1 eV lower for 8 of 129 structures and as much higher for 1 (by at most 1.2 eV, or 11% of that one's binding against free atoms). It found 6 forms that the first hadn't, and missed 3. With a denser mesh (and a metal one layer thicker) or a wider sheet, the binding per atom of 12 clusters of four against free atoms moved by at most 0.09 eV (2%). Heaped less flat moved by at most 0.11 eV (10% of its mean size), but for one case whose new search missed the lowest heap, by 2.0 eV.", "doubts": ["Some of these results are doubtful; see the notes after them."], "note": "Its flat form's atoms differ in height by 1.0 Å, so that form isn't a level layer.", "energies_eV": {"heaped less flat, for the whole cluster (positive if flat is lower)": {"r²SCAN+rVV10": -1.5, "PBEsol": -1.4, "rev-vdW-DF2": -1.21}, "binding per atom, against lone adatoms": {"r²SCAN+rVV10": 2.79, "PBEsol": 3.15, "rev-vdW-DF2": 2.87}, "binding of the last atom, against a lone adatom": {"r²SCAN+rVV10": 3.31, "PBEsol": 3.75, "rev-vdW-DF2": 3.36}, "energy per atom over the bulk metal": {"r²SCAN+rVV10": 3.39, "PBEsol": 3.48, "rev-vdW-DF2": 3.26}, "binding per atom, against free atoms": {"r²SCAN+rVV10": 4.19, "PBEsol": 4.89, "rev-vdW-DF2": 4.45}, "binding against two clusters, of 3 and 2 atoms": {"r²SCAN+rVV10": 3.99, "PBEsol": 4.78, "rev-vdW-DF2": 4.23}}, "agreement_on_the_sign": {"heaped less flat, for the whole cluster (positive if flat is lower)": "all 3 methods agree", "binding per atom, against lone adatoms": "all 3 methods agree"}, "structures_in_r²SCAN+rVV10": {"surface_cell_ang": [[12.58, 0.0], [-6.29, 10.89]], "flat": {"shape": "three-dimensional", "raised_atoms": 0, "distances_between_neighbours_ang": [2.21, 2.36, 2.38, 2.4, 2.41, 2.54], "each_atom's_nearest_in_the_slab_ang": ["O 2.11", "H 2.40", "H 2.29", "O 2.14, H 2.15, H 2.32", "H 2.45, H 2.51"], "heights_over_the_clean_slab's_highest_atom_but_H_ang": [2.17, 3.1, 3.06, 2.1, 3.08], "largest_move_of_a_slab_atom_but_H_ang": 0.19, "bader_charge_e": -0.1, "atoms'_Hirshfeld_moments_muB": [0.1, 0.9, 0.8, 0.7, 0.4], "moment_of_the_cell_muB": 3.0, "highest_filled_and_lowest_empty_level_on_the_mesh_from_the_vacuum_eV": [-4.75, -4.16], "binding_within_the_cluster_lifted_off_and_frozen_eV": 16.26, "binding_of_that_frozen_cluster_to_the_slab_eV": 3.18, "distance_to_its_periodic_image_ang": 7.7, "atoms_from_its_middle_ang": ["Ir -0.99 0.32 -0.53", "Ir 0.31 -1.46 0.40", "Ir 1.17 0.93 0.36", "Ir 2.38 -0.85 -0.60", "Ir -2.86 1.07 0.38"], "nearest_slab_atoms_ang": ["O -1.11 0.53 -2.63", "O 3.28 -1.02 -2.53", "H 0.81 -1.46 -1.94", "H 1.60 0.91 -1.89", "H -3.66 0.36 -1.82", "H -0.39 1.19 -2.81", "H -2.78 2.30 -1.81", "H 4.05 -0.40 -2.59", "O 0.69 -1.50 -2.92", "H -1.61 -2.32 -1.86", "O 1.55 1.01 -2.87", "H -0.02 3.26 -1.85", "H 2.85 -3.95 -1.86"]}, "heaped": {"shape": "three-dimensional", "raised_atoms": 4, "distances_between_neighbours_ang": [2.35, 2.36, 2.38, 2.38, 2.44, 2.49, 2.5, 2.65, 3.32], "each_atom's_nearest_in_the_slab_ang": ["H 3.16, H 3.54", "H 2.73", "H 2.60", "H 3.32", "O 2.13, O 2.23, H 2.26, O 2.44"], "heights_over_the_clean_slab's_highest_atom_but_H_ang": [3.62, 3.34, 3.43, 3.64, 1.65], "largest_move_of_a_slab_atom_but_H_ang": 0.2, "bader_charge_e": -0.18, "atoms'_Hirshfeld_moments_muB": [0.9, 1.0, 1.7, 1.0, 0.2], "moment_of_the_cell_muB": 5.0, "highest_filled_and_lowest_empty_level_on_the_mesh_from_the_vacuum_eV": [-4.32, -3.64], "binding_within_the_cluster_lifted_off_and_frozen_eV": 18.0, "binding_of_that_frozen_cluster_to_the_slab_eV": 2.93, "distance_to_its_periodic_image_ang": 9.4, "atoms_from_its_middle_ang": ["Ir 1.59 -0.41 0.48", "Ir 0.40 1.64 0.20", "Ir -1.66 0.50 0.30", "Ir -0.50 -1.54 0.50", "Ir 0.17 -0.18 -1.49"], "nearest_slab_atoms_ang": ["O 1.04 0.76 -3.19", "O 0.37 -1.80 -3.00", "H -1.70 0.81 -2.28", "O -1.53 0.36 -3.14", "H 0.90 -2.34 -2.40", "H -0.35 2.53 -2.27", "H 1.76 1.41 -3.04", "H -1.89 -1.74 -2.97", "Al 1.47 -0.78 -4.11", "H 3.04 -1.01 -2.27", "Al -0.38 1.33 -4.41"]}}, "lone_adatom": {"binding_against_the_free_atom_eV": {"r²SCAN+rVV10": 1.4, "PBEsol": 1.75, "rev-vdW-DF2": 1.58}, "in_r²SCAN+rVV10": {"each_atom's_nearest_in_the_slab_ang": ["O 2.01"], "heights_over_the_clean_slab's_highest_atom_but_H_ang": [2.01], "largest_move_of_a_slab_atom_but_H_ang": 0.11, "bader_charge_e": -0.13, "atoms'_Hirshfeld_moments_muB": [1.0], "moment_of_the_cell_muB": 1.0, "highest_filled_and_lowest_empty_level_on_the_mesh_from_the_vacuum_eV": [-4.52, -3.16]}}, "free_atom's_unpaired_electrons": {"r²SCAN+rVV10": 3.0, "PBEsol": 3.0, "rev-vdW-DF2": 3.0, "HSE06+D3(BJ)": 3.0}, "bulk_metal_cohesive_energy_eV": {"r²SCAN+rVV10": 7.58, "PBEsol": 8.38, "rev-vdW-DF2": 7.71}, "clean_slab_in_r²SCAN+rVV10": {"band_edges_from_the_vacuum_on_a_3x3_mesh_through_Gamma_eV": [-5.57, -0.57]}, "other_runs": "Those of the lone adatom, the clean slab and the other references are in this pair's record of two atoms, and each smaller cluster's in its own.", "notes_on_the_results": {"doubts": ["The lone adatom is only metastable. A separate search found one that stretches or opens a bond of the surface, and is more strongly bound by 1.29 eV in PBEsol (43% of its binding), 1.54 eV in r²SCAN+rVV10 (52% of its binding) and 1.18 eV in rev-vdW-DF2 (43% of its binding)."]}, "run_times": ["relaxations with a learned potential, and not DFT, 4 runs (159 atoms): 2 to 31 s each on one shared H100.", "search for a cluster's structures on the learned potential PET-MAD-S v1.6.0 (159 atoms): 1,480 s on 8 vCPUs (AMD EPYC).", "search for a cluster's structures on the learned potential PET-OMat-S v1.0.0 (159 atoms): 1,453 s on 8 vCPUs (Intel Xeon).", "r²SCAN+rVV10 points of a first look at a cluster (first steps chosen on PET-MAD-S v1.6.0, corrected to them), in the DFT code, 8 runs (159 atoms): 200 to 532 s each on 8 vCPUs (AMD EPYC, Intel Xeon).", "r²SCAN+rVV10 points of a first look at a cluster (first steps chosen on PET-OMat-S v1.0.0, corrected to them), in the DFT code, 9 runs (159 atoms): 175 to 461 s each on 8 vCPUs (AMD EPYC, Intel Xeon).", "r²SCAN+rVV10 points of a first look at a cluster, in the DFT code, 4 runs (159 atoms): 188 to 379 s each on 8 vCPUs (AMD EPYC, Intel Xeon).", "r²SCAN+rVV10 points that relax a cluster (first steps chosen on PET-OMat-S v1.0.0, corrected to them), in the DFT code, 2 runs (159 atoms): 705 to 1,818 s each on 8 vCPUs (AMD EPYC, Intel Xeon).", "r²SCAN+rVV10 points that relax a cluster, in the DFT code (159 atoms): 167 s on 8 vCPUs (AMD EPYC).", "r²SCAN+rVV10 points that relax a cluster (first steps chosen on PET-MAD-S v1.6.0, corrected to them), in the DFT code, 3 runs (159 atoms): 192 to 517 s each on 8 vCPUs (AMD EPYC).", "r²SCAN+rVV10 points that relax a cluster, with the search for lower states (first steps chosen on PET-MAD-S v1.6.0, corrected to them), in the DFT code, 2 runs (159 atoms): 1,113 to 2,891 s each on 16 vCPUs (AMD EPYC, Intel Xeon).", "r²SCAN+rVV10 points that relax a cluster, with the search for lower states, in the DFT code (159 atoms): 2,793 s on 16 vCPUs (Intel Xeon).", "PBEsol points that relax a cluster, with the search for lower states (first steps chosen on PET-MAD-S v1.6.0, corrected to them), in the DFT code (159 atoms): 379 s on 16 vCPUs (AMD EPYC).", "rev-vdW-DF2 points that relax a cluster, with the search for lower states (first steps chosen on PET-MAD-S v1.6.0, corrected to them), in the DFT code (159 atoms): 439 s on 16 vCPUs (AMD EPYC).", "r²SCAN+rVV10 single points of a cluster lifted off its slab, with the search for lower states, in the DFT code, 2 runs (5 atoms): 373 to 539 s each on 8 vCPUs (AMD EPYC).", "PBEsol points that relax a cluster, with the search for lower states, in the DFT code (159 atoms): 607 s on 16 vCPUs (AMD EPYC).", "rev-vdW-DF2 points that relax a cluster, with the search for lower states, in the DFT code (159 atoms): 647 s on 16 vCPUs (AMD EPYC)."]}